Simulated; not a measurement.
{"material": "Fm-3m PbS(100) on Fm-3m GeTe(100)", "family": "junctions of semiconductors and insulators", "design": {"substrate": "GeTe Fm-3m", "film": "PbS", "fit": 1}, "method": "One abrupt interface between two stoichiometric slabs in vacuum, at 0 K, with the film strained to the substrate. Indices are on the axes of each space group's standard setting. Each crystal was relaxed beforehand in r²SCAN+rVV10 in VASP. The learned potential PET-MAD ranked its faces and endings, and with D3 chose the arrangement, and but for magnetic metals and some other magnets set the film's thinning and inner displacements and each slab's far face, which DFT holds as they are. r²SCAN+rVV10 in our DFT code (PAW, 480 eV, dipole correction) relaxed up to 6 Å on each side of the interface, and the same atoms of each slab alone, for up to three pairs of endings. The values are those of the pair with the highest work of separation less the cost of its two cuts, which is the potential's less what the bare slabs gain in DFT. Band edges are those of the unstrained bulk crystals in HSE06, plus any spin–orbit shift, lined up by the atoms' potentials in each slab's middle, and followed to the interface along any field there. The spin–orbit shifts of GeTe and PbS are HSE06's own, on that build. They're how far the whole zone's edges move, against the mean potential, when the coupling is turned on.", "check_against_measurements": {"summary": "The valence offsets were compared with published measurements on 103 pairs, whatever face was measured, and the conduction offsets on 40, many of them derived from measured gaps. They were 0.91 and 0.93 eV off (root mean square). Half of the valence offsets were within 0.38 eV, but 19 missed by over 1 eV, and the worst by 3.9 eV. Sorted afterwards, those with a face that is said to be made neutral by a partly filled plane, or with a warning of a field, did no better than predicting no change, and those with a gap of over 6 eV were about 1.2 eV off. The work and the dipole are unchecked. About a fifth of the library was added after this comparison: most of its magnets, ordered alloys and semimetals, every crystal of over 24 atoms, and those with Pr, Nd or a noble gas.", "properties": {"valence offset": {"bar": "missed, with a mean error in a change of 0.92 eV, against a bar of 0.35 and 1.76 for predicting no change", "least_change_taken_as_resolved": "0.95 eV"}, "conduction offset": {"bar": "missed, with a mean error in a change of 0.70 eV, against a bar of 0.35 and 1.42 for predicting no change", "least_change_taken_as_resolved": "0.95 eV"}}}, "known_limit": "Our DFT code often warns that a k-mesh, which is shifted off Γ, lacks the crystal's symmetry. For 107 bulk crystals with that warning, the HSE06 gaps were within 0.1 eV of VASP's. Its effect on the slabs is untested.", "warnings": ["Nothing tests how far the two crystals would react in time, or whether this interface could be grown. Other faces, endings or oxygen contents can give very different values."], "caution": "Some of these results are doubtful; see the notes after them.", "substrate": {"formula": "GeTe", "space_group": "Fm-3m", "lattice_lengths_A": [5.945, 5.945, 5.945], "face": "(100)", "cells_in_the_ending": 1, "outer_planes_before_relaxing": "GeTe, GeTe at 3.0 Å", "on_the_relaxed_bare_face": "each element's outermost atom lies at a depth of 0.0 Å for Te and 0.2 Å for Ge", "hse06_gap_eV": 0.26, "r2scan_rvv10_gap_without_spin_orbit_coupling_eV": 0.12, "spin_orbit_coupling_included": true, "bare_ionisation_energy_eV": 4.27, "bare_electron_affinity_eV": 4.0}, "film": {"formula": "PbS", "space_group": "Fm-3m", "lattice_lengths_A": [5.944, 5.944, 5.944], "face": "(100)", "cells_in_the_ending": 1, "outer_planes_before_relaxing": "PbS, PbS at 3.0 Å", "on_the_relaxed_bare_face": "each element's outermost atom lies at a depth of 0.0 Å for Pb and 0.0 Å for S", "note": "The lattice lengths are the unstrained crystal's, and the bare levels the strained film's.", "hse06_gap_eV": 0.3, "r2scan_rvv10_gap_without_spin_orbit_coupling_eV": 0.59, "spin_orbit_coupling_included": true, "bare_ionisation_energy_eV": 4.4, "bare_electron_affinity_eV": 4.09}, "fit": "1 cell of PbS(100) on 1 of GeTe(100), with [01-1] along [011], in 17.7 Å² and 32 atoms; the film is strained by +0.0% and +0.0% in the plane and +0.2% along its normal", "values": {"valence_offset_eV": null, "conduction_offset_eV": null, "work_of_separation_J_per_m2": 0.59, "shortest_distance_across_A": 2.71, "interface_dipole_eV": null, "alignment": null}, "standard_errors": {"valence_offset_eV": null, "conduction_offset_eV": null, "interface_dipole_eV": null}, "definitions": {"valence_offset_eV": "The film's valence edge less the substrate's.", "conduction_offset_eV": "The film's conduction edge less the substrate's.", "work_of_separation_J_per_m2": "The energy to part the interface into two relaxed slabs, with the film still strained.", "shortest_distance_across_A": "The shortest distance between an atom of the substrate and one of the film.", "interface_dipole_eV": "How far joining raises the film's levels against the substrate's, from where a common vacuum level puts them.", "standard_errors": "Rough allowances for tied endings, a field in a slab, charge in r²SCAN's bands or a semimetal's gap on the k-mesh. They aren't statistical, and leave out the method's own error."}, "search": ["the learned potential PET-MAD, with D3's dispersion, relaxed 32 placings, and has a work of separation of 0.56 J/m² for this one", "GeTe ends, before relaxing and in one cell of its face, in GeTe, GeTe at 3.0 Å", "PbS ends, before relaxing and in one cell of its face, in PbS, PbS at 3.0 Å"], "other_endings": [], "bonding": "shortest distance across 2.71 Å (S–Ge, the film's atom first); contacts within 1.17 times their covalent radii and 0.7 Å of both atoms' shortest: Pb–Te 5.7 per nm² at 3.08 Å", "structure": {"cell_A": [[4.204, 0.0, 0.0], [0.0, 4.204, 0.0], [0.0, 0.0, 60.48]], "symbols": "Ge Te Ge Te Ge Te Ge Te Ge Te Ge Te Ge Te Ge Te Pb S Pb S Pb S Pb S Pb S Pb S Pb S Pb S", "substrate_atoms": 16, "positions_from_the_learned_potential_A": [[2.1, 2.27, 8.07], [0.0, 4.08, 7.9], [4.2, 0.09, 10.74], [2.1, 2.0, 10.85], [2.1, 2.1, 13.88], [0.0, 0.0, 13.88], [0.0, 0.0, 16.85], [2.1, 2.1, 16.85], [2.1, 2.1, 19.82], [0.0, 0.0, 19.82], [0.0, 0.0, 22.79], [2.1, 2.1, 22.79], [1.96, 2.09, 25.73], [0.09, 4.2, 25.81], [4.05, 4.18, 28.85], [2.18, 2.09, 28.67], [3.99, 4.14, 52.58], [1.89, 2.04, 52.54], [1.89, 2.04, 49.76], [4.0, 4.14, 49.8], [3.99, 4.14, 46.65], [1.89, 2.04, 46.65], [1.89, 2.04, 43.67], [3.99, 4.14, 43.67], [3.99, 4.14, 40.69], [1.89, 2.04, 40.69], [1.89, 2.04, 37.71], [3.99, 4.14, 37.71], [4.0, 4.15, 34.73], [1.9, 2.05, 34.77], [1.9, 2.06, 31.81], [4.07, 4.17, 31.68]], "relaxed_positions_A": [[2.1, 2.27, 8.07], [0.0, 4.08, 7.9], [4.2, 0.09, 10.74], [2.1, 2.0, 10.85], [2.1, 2.1, 13.88], [0.0, 0.0, 13.88], [0.0, 0.0, 16.85], [2.1, 2.1, 16.85], [2.1, 2.1, 19.82], [0.0, 0.0, 19.82], [0.0, 0.0, 22.79], [2.1, 2.1, 22.79], [1.94, 2.1, 25.7], [-0.02, 4.2, 25.75], [4.05, 4.18, 28.84], [2.09, 2.09, 28.64], [4.08, 4.16, 52.48], [1.98, 2.06, 52.44], [1.98, 2.06, 49.66], [4.08, 4.16, 49.71], [4.08, 4.16, 46.55], [1.97, 2.06, 46.55], [1.97, 2.06, 43.57], [4.08, 4.16, 43.57], [4.08, 4.16, 40.6], [1.97, 2.06, 40.6], [1.97, 2.06, 37.62], [4.08, 4.16, 37.62], [4.07, 4.17, 34.66], [1.97, 2.06, 34.72], [1.96, 2.07, 31.72], [4.13, 4.18, 31.55]], "largest_force_eV_per_A": 0.066}, "notes_on_the_results": {"warnings": ["Spin–orbit coupling may close or invert GeTe's gap, so its edges may be out by a few tenths of an eV.", "Spin–orbit coupling may close or invert PbS's gap, so its edges may be out by a few tenths of an eV.", "The comparison with measurements had no search of the whole zone, and took every spin–orbit shift from r²SCAN, so it doesn't test how the edges of GeTe and PbS are found here."], "why_null": "Values of valence_offset_eV, conduction_offset_eV, interface_dipole_eV and alignment that aren't known to be sound are left out."}, "run_times": ["structure search with the learned potential PET-MAD and D3 (32 atoms): 77 s on 16 vCPUs (AMD EPYC).", "r²SCAN+rVV10 potentials and edges of a bulk crystal in our DFT code, 2 runs (2 atoms): 3 to 5 s each on 16 vCPUs (AMD EPYC).", "HSE06 band edges of a bulk crystal in our DFT code, 2 runs (2 atoms): 5 to 8 s each on 16 vCPUs (AMD EPYC).", "r²SCAN+rVV10 relaxation of a slab in our DFT code, 3 runs (16 to 32 atoms): 22 to 82 s each on 16 vCPUs (AMD EPYC).", "r²SCAN+rVV10 single point of a slab in our DFT code, 3 runs (16 to 32 atoms): 12 to 44 s each on 16 vCPUs (AMD EPYC, Intel Xeon).", "HSE06 band edges of GeTe, at listed points and over the zone, in our DFT code (2 atoms): 10 s on 16 vCPUs (AMD EPYC).", "HSE06 band edges of GeTe over the zone, without and with spin–orbit coupling, each started from r²SCAN, in our DFT code (2 atoms): 27 s on 16 vCPUs (Intel Xeon).", "HSE06 band edges of PbS, at listed points and over the zone, in our DFT code (2 atoms): 9 s on 16 vCPUs (AMD EPYC).", "HSE06 band edges of PbS over the zone, without and with spin–orbit coupling, each started from r²SCAN, in our DFT code (2 atoms): 54 s on 16 vCPUs (Intel Xeon)."]}